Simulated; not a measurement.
{"material": "Pm-3m LaB₆(111) on P-4m2 InGaAs₂(100) [zincblende (110)]", "family": "metals on semiconductors and insulators", "design": {"substrate": "InGaAs2", "film": "LaB6", "fit": 1}, "method": "One abrupt interface between two stoichiometric slabs in vacuum, at 0 K, with the film strained to the substrate. Indices are on the axes of each space group's standard setting. Each crystal was relaxed beforehand in r²SCAN+rVV10 in VASP. The learned potential PET-MAD ranked its faces and endings, and with D3 chose the arrangement, and but for magnetic metals and some other magnets set the film's thinning and inner displacements and each slab's far face, which DFT holds as they are. r²SCAN+rVV10 in our DFT code (PAW, 480 eV, dipole correction) relaxed up to 6 Å on each side of the interface, and the same atoms of each slab alone, for up to three pairs of endings. The values are those of the pair with the highest work of separation less the cost of its two cuts, which is the potential's less what the bare slabs gain in DFT. Band edges are those of the unstrained bulk crystals in HSE06, plus any spin–orbit shift from r²SCAN in VASP, lined up by the atoms' potentials in each slab's middle, and followed to the interface along any field there.", "check_against_measurements": {"summary": "The barriers were compared with published measurements on 249 pairs, whatever face was measured and with a pair's two barriers related by its measured gap, and were 0.45 eV off for electrons and 0.53 for holes (root mean square), with the largest misses on wide gaps. Their differences between two substrates under one metal beat predicting none, though for electrons only narrowly without the gaps of over 5 eV, but those between two metals on one substrate didn't: they were 0.44 eV off against 0.38, though 70% of those measured at 0.2 eV or more had the right sign. The works were compared with those of 62 pairs, mostly from liquid drops on ceramics or glass and then raised by 28% (the median by which the solid metals' calculated surface energies exceed their liquids' measured surface tensions), and were 0.76 J/m² too high on average, most of all on nitrides, SiC and diamond, and their differences were worse than predicting none (1.04 against 0.54 J/m²). The dipole is unchecked. Where two metals' barriers were calculated to differ by 0.65 eV or more, the measured difference was typically a third of that, so a ranking of metals is the calculation's, and may not hold in real contacts. The 25 electron barriers that were calculated at 0.6 eV or less, with 1.5 eV or more for holes, were 0.5 eV too low on average. About a fifth of the library was added after this comparison: most of its magnets, ordered alloys and semimetals, every crystal of over 24 atoms, and those with Pr, Nd or a noble gas. Eleven electron barriers with those metals, seven of them Cr's, were then 0.77 eV off, or 0.43 without Cr on BN, which was 2.2 eV too low. Three more were stopped unfinished.", "properties": {"electron barrier": {"bar": "missed, with an error in a change of substrate of 0.63 eV, against a bar of 0.40 and 1.31 for predicting no change", "least_change_taken_as_resolved": "0.65 eV"}, "hole barrier": {"bar": "missed, with an error in a change of substrate of 0.80 eV, against a bar of 0.40 and 1.71 for predicting no change", "least_change_taken_as_resolved": "0.8 eV"}}, "failed": {"a barrier's change between two metals on one substrate": "an error of 0.44 eV, against a bar of 0.40 and 0.38 for predicting no change", "work of separation": "an error in a change of 1.04 J/m², against a bar of 0.45 and 0.54 for predicting no change"}}, "known_limit": "Against measurements of liquid metals on crystals with a gap, this method's works of separation did worse than predicting no change. They are those of ideal, clean faces, and can be many times the measured ones, above all on diamond, SiC and nitrides.", "warnings": ["Under this face, InGaAs₂'s ordered cell has planes with unlike shares of In and Ga, where a random alloy's are alike. So its bare levels and the values belong to this ordering and ending, and needn't be the alloy's.", "InGaAs₂ is a small ordered cell, which stands for a crystal whose mixed atoms are usually disordered. Its gap and band edges may differ from a random one's by a few tenths of an eV.", "Nothing tests how far the two crystals would react in time, or whether this interface could be grown. Other faces, endings or oxygen contents can give very different values."], "caution": "Some of these results are doubtful; see the notes after them.", "substrate": {"formula": "InGaAs2", "space_group": "P-4m2", "lattice_lengths_A": [4.129, 4.129, 5.929], "face": "(100)", "cells_in_the_ending": 1, "outer_planes_before_relaxing": "GaAs, InAs at 2.1 Å", "on_the_relaxed_bare_face": "each element's outermost atom lies at a depth of 0.0 Å for As, 0.8 Å for Ga and 2.2 Å for In", "hse06_gap_eV": 0.56, "r2scan_rvv10_gap_without_spin_orbit_coupling_eV": 0.33, "spin_orbit_coupling_included": true, "bare_ionisation_energy_eV": 5.18, "bare_electron_affinity_eV": 4.62}, "film": {"formula": "LaB6", "space_group": "Pm-3m", "lattice_lengths_A": [4.148, 4.148, 4.148], "face": "(111)", "cells_in_the_ending": 1, "outer_planes_before_relaxing": "B₃, La at 0.5 Å, B₃ at 1.0 Å, B₃ at 2.4 Å", "on_the_relaxed_bare_face": "each element's outermost atom lies at a depth of 0.0 Å for B and 0.4 Å for La", "note": "The lattice lengths are the unstrained crystal's, and the bare levels the strained film's.", "bare_work_function_eV": 3.83}, "fit": "4 cells of LaB₆(111) on 5 of InGaAs₂(100), with [10-1] along [001], in 122.4 Å² and 260 atoms; the film is strained by +1.6% and +1.1% in the plane and −0.9% along its normal", "values": {"electron_barrier_eV": -0.04, "hole_barrier_eV": 0.6, "work_of_separation_J_per_m2": 0.7, "shortest_distance_across_A": 2.07, "interface_dipole_eV": -0.75}, "standard_errors": {"electron_barrier_eV": 0.2, "hole_barrier_eV": 0.2, "interface_dipole_eV": 0.23, "shortest_distance_across_A": 0.04}, "definitions": {"electron_barrier_eV": "The substrate's conduction edge less the Fermi level.", "hole_barrier_eV": "The Fermi level less the substrate's valence edge.", "work_of_separation_J_per_m2": "The energy to part the interface into two relaxed slabs, with the film still strained.", "shortest_distance_across_A": "The shortest distance between an atom of the substrate and one of the film.", "interface_dipole_eV": "How far joining raises the film's levels against the substrate's, from where a common vacuum level puts them.", "standard_errors": "Rough allowances for tied endings, a field in a slab, charge in r²SCAN's bands or a semimetal's gap on the k-mesh. They aren't statistical, and leave out the method's own error."}, "search": ["the learned potential PET-MAD, with D3's dispersion, relaxed 32 placings of 2 pairs of endings, and has a work of separation of 0.66 J/m² for this one", "InGaAs₂ ends, before relaxing and in one cell of its face, in GaAs, InAs at 2.1 Å", "LaB₆ ends, before relaxing and in one cell of its face, in B₃, La at 0.5 Å, B₃ at 1.0 Å, B₃ at 2.4 Å", "InGaAs₂'s indices are on its ordered cell's axes, and its (100) is the (110) face of its parent zincblende"], "other_endings": ["in the same DFT with InGaAs₂ ending in InAs, GaAs at 2.1 Å, which ranks 0.00 J/m² behind: electron barrier −0.04 eV, hole barrier 0.60 eV, dipole −0.51 eV and work of separation 0.70 J/m², with a bare ionisation energy of 4.94 eV for InGaAs₂ and B–As nearest across (its joined cell's furthest atom, of As, moved 0.63 Å; less sure, for charge in r²SCAN's own bands and a negative barrier)", "another pair of endings ties with the first, in this ranking or in the potential's alone, so its values could have come first"], "bonding": "shortest distance across 2.07 Å (B–Ga, the film's atom first); contacts within 1.17 times their covalent radii and 0.7 Å of both atoms' shortest: B–Ga 4.1 per nm² at 2.07–2.25 Å, B–As 4.9 per nm² at 2.11–2.31 Å, La–As 0.8 per nm² at 2.90 Å", "structure": {"cell_A": [[0.0, 5.929, 0.0], [-20.643, 0.0, 0.0], [0.0, 0.0, 50.4]], "symbols": "In As Ga As In As Ga As In As Ga As In As Ga As In As Ga As In As Ga As In As Ga As In As Ga As In As Ga As In As Ga As In As Ga As In As Ga As In As Ga As In As Ga As In As Ga As In As Ga As In As Ga As In As Ga As In As Ga As In As Ga As In As Ga As In As Ga As In As Ga As In As Ga As In As Ga As In As Ga As In As Ga As In As Ga As In As Ga As In As Ga As B B B La B B B B B B La B B B B B B La B B B B B B La B B B B B B La B B B B B B La B B B B B B La B B B B B B La B B B B B B La B B B B B B La B B B B B B La B B B B B B La B B B B B B La B B B B B B La B B B B B B La B B B B B B La B B B B B B La B B B B B B La B B B B B B La B B B B B B La B B B", "substrate_atoms": 120, "positions_from_the_learned_potential_A": [[-16.52, 5.51, 8.26], [-14.46, 4.1, 7.62], [-14.45, 2.98, 9.82], [-16.51, 1.6, 9.86], [-16.51, 5.92, 11.96], [-14.45, 4.31, 11.93], [-14.45, 2.96, 14.01], [-16.51, 1.6, 14.01], [-16.51, 0.0, 16.07], [-14.45, 4.33, 16.07], [-14.45, 2.96, 18.13], [-16.51, 1.6, 18.13], [-16.51, 0.0, 20.2], [-14.45, 4.33, 20.2], [-14.45, 2.96, 22.26], [-16.51, 1.6, 22.26], [-16.51, 0.0, 24.33], [-14.45, 4.33, 24.33], [-14.46, 3.0, 26.38], [-16.52, 1.62, 26.43], [-16.55, 0.16, 28.6], [-14.47, 4.55, 28.34], [-14.4, 3.23, 30.31], [-16.41, 1.86, 30.74], [-12.39, 5.51, 8.26], [-10.33, 4.1, 7.62], [-10.32, 2.98, 9.82], [-12.39, 1.6, 9.86], [-12.38, 5.92, 11.96], [-10.32, 4.31, 11.93], [-10.32, 2.96, 14.01], [-12.39, 1.6, 14.01], [-12.39, 0.0, 16.07], [-10.32, 4.33, 16.07], [-10.32, 2.96, 18.13], [-12.39, 1.6, 18.13], [-12.39, 0.0, 20.2], [-10.32, 4.33, 20.2], [-10.32, 2.96, 22.26], [-12.39, 1.6, 22.26], [-12.39, 0.0, 24.33], [-10.32, 4.33, 24.33], [-10.33, 3.0, 26.4], [-12.39, 1.65, 26.39], [-12.36, 0.12, 28.48], [-10.36, 4.37, 28.47], [-10.29, 3.12, 30.59], [-12.48, 1.73, 30.57], [-8.26, 5.51, 8.26], [-6.2, 4.1, 7.62], [-6.19, 2.98, 9.82], [-8.26, 1.6, 9.86], [-8.26, 5.92, 11.96], [-6.19, 4.31, 11.93], [-6.19, 2.96, 14.01], [-8.26, 1.6, 14.01], [-8.26, 0.0, 16.07], [-6.19, 4.33, 16.07], [-6.19, 2.96, 18.13], [-8.26, 1.6, 18.13], [-8.26, 0.0, 20.2], [-6.19, 4.33, 20.2], [-6.19, 2.96, 22.26], [-8.26, 1.6, 22.26], [-8.26, 0.0, 24.33], [-6.19, 4.33, 24.33], [-6.22, 2.91, 26.36], [-8.28, 1.58, 26.39], [-8.22, 5.83, 28.4], [-6.18, 4.18, 28.48], [-6.04, 2.77, 30.56], [-8.26, 1.58, 30.34], [-4.13, 5.51, 8.26], [-2.07, 4.1, 7.62], [-2.06, 2.98, 9.82], [-4.13, 1.6, 9.86], [-4.13, 5.92, 11.96], [-2.06, 4.31, 11.93], [-2.06, 2.96, 14.01], [-4.13, 1.6, 14.01], [-4.13, 0.0, 16.07], [-2.06, 4.33, 16.07], [-2.06, 2.96, 18.13], [-4.13, 1.6, 18.13], [-4.13, 0.0, 20.2], [-2.06, 4.33, 20.2], [-2.06, 2.96, 22.26], [-4.13, 1.6, 22.26], [-4.13, 0.0, 24.33], [-2.06, 4.33, 24.33], [-2.04, 2.93, 26.36], [-4.11, 1.58, 26.41], [-4.09, 5.64, 28.23], [-2.0, 4.14, 28.52], [-2.11, 2.68, 30.59], [-4.05, 0.95, 30.64], [-0.01, 5.51, 8.26], [-18.58, 4.1, 7.62], [-18.58, 2.98, 9.82], [-20.64, 1.6, 9.86], [-20.64, 5.92, 11.96], [-18.58, 4.31, 11.93], [-18.58, 2.96, 14.01], [0.0, 1.6, 14.01], [0.0, 0.0, 16.07], [-18.58, 4.33, 16.07], [-18.58, 2.96, 18.13], [0.0, 1.6, 18.13], [0.0, 0.0, 20.2], [-18.58, 4.33, 20.2], [-18.58, 2.96, 22.26], [0.0, 1.6, 22.26], [0.0, 0.0, 24.33], [-18.58, 4.33, 24.33], [-18.57, 2.95, 26.37], [-20.64, 1.58, 26.4], [-0.03, 5.9, 28.44], [-18.57, 4.39, 28.41], [-18.95, 3.45, 30.6], [-20.6, 1.39, 30.62], [-7.52, 1.33, 42.78], [-3.76, 5.11, 42.78], [-7.51, 2.95, 42.78], [-4.55, 2.14, 42.38], [-6.76, 0.04, 42.08], [-5.25, 5.11, 42.08], [-6.76, 4.24, 42.08], [-5.75, 4.24, 40.6], [-7.27, 5.11, 40.6], [-5.75, 0.05, 40.6], [-7.97, 2.14, 40.04], [-5.05, 3.03, 39.64], [-3.51, 2.15, 39.64], [-5.05, 1.26, 39.64], [-4.04, 1.27, 38.19], [-5.55, 2.13, 38.19], [-4.01, 3.03, 38.2], [-6.26, 5.11, 37.73], [-3.32, 0.07, 37.23], [-6.95, 2.16, 37.25], [-3.33, 4.24, 37.22], [-7.46, 1.3, 35.82], [-3.83, 5.13, 35.79], [-7.45, 3.07, 35.84], [-4.53, 2.18, 35.19], [-6.74, 0.11, 34.85], [-5.22, 5.15, 34.85], [-6.76, 4.28, 34.87], [-5.73, 4.27, 33.41], [-7.26, 5.14, 33.4], [-5.73, 0.1, 33.38], [-8.06, 2.15, 33.11], [-5.08, 3.07, 32.45], [-3.49, 2.33, 32.35], [-5.04, 1.34, 32.45], [-2.36, 4.3, 42.78], [-19.24, 2.14, 42.78], [-2.35, 5.92, 42.78], [-20.03, 5.1, 42.38], [-1.6, 3.01, 42.08], [-0.09, 2.14, 42.08], [-1.6, 1.27, 42.08], [-0.59, 1.27, 40.6], [-2.11, 2.14, 40.6], [-0.59, 3.02, 40.6], [-2.81, 5.1, 40.04], [-20.53, 0.07, 39.64], [-18.99, 5.11, 39.64], [-20.53, 4.23, 39.64], [-19.52, 4.24, 38.19], [-0.39, 5.09, 38.19], [-19.49, 0.06, 38.2], [-1.09, 2.15, 37.73], [-18.8, 3.03, 37.22], [-1.79, 5.11, 37.22], [-18.8, 1.26, 37.23], [-2.31, 4.24, 35.79], [-19.33, 2.15, 35.82], [-2.3, 0.08, 35.8], [-19.98, 5.09, 35.26], [-1.63, 3.04, 34.83], [-0.09, 2.16, 34.86], [-1.62, 1.28, 34.84], [-0.58, 1.26, 33.42], [-2.11, 2.16, 33.38], [-0.61, 3.06, 33.39], [-2.79, 5.1, 32.93], [-20.51, 0.12, 32.34], [-19.04, 4.97, 32.47], [-20.54, 4.34, 32.56], [-17.84, 1.33, 42.78], [-14.08, 5.11, 42.78], [-17.83, 2.95, 42.78], [-14.87, 2.14, 42.38], [-17.08, 0.04, 42.08], [-15.58, 5.11, 42.08], [-17.08, 4.24, 42.08], [-16.07, 4.24, 40.6], [-17.59, 5.11, 40.6], [-16.08, 0.05, 40.6], [-18.3, 2.14, 40.04], [-15.37, 3.03, 39.64], [-13.83, 2.15, 39.64], [-15.37, 1.26, 39.64], [-14.36, 1.27, 38.19], [-15.87, 2.13, 38.19], [-14.33, 3.03, 38.2], [-16.58, 5.11, 37.73], [-13.66, 0.06, 37.23], [-17.27, 2.13, 37.22], [-13.65, 4.23, 37.23], [-17.79, 1.22, 35.8], [-14.16, 5.11, 35.79], [-17.77, 3.0, 35.78], [-14.85, 2.14, 35.19], [-17.09, 0.01, 34.81], [-15.54, 5.09, 34.8], [-17.05, 4.18, 34.78], [-16.0, 4.23, 33.32], [-17.56, 5.07, 33.31], [-16.04, 0.06, 33.38], [-18.39, 2.0, 33.11], [-15.2, 3.06, 32.37], [-13.76, 1.98, 32.39], [-15.33, 1.26, 32.44], [-12.68, 4.3, 42.78], [-8.92, 2.14, 42.78], [-12.67, 5.92, 42.78], [-9.71, 5.1, 42.38], [-11.92, 3.01, 42.08], [-10.42, 2.14, 42.08], [-11.92, 1.27, 42.08], [-10.91, 1.27, 40.6], [-12.43, 2.14, 40.6], [-10.91, 3.02, 40.6], [-13.13, 5.1, 40.04], [-10.21, 0.07, 39.64], [-8.67, 5.11, 39.64], [-10.21, 4.23, 39.64], [-9.2, 4.24, 38.19], [-10.71, 5.09, 38.19], [-9.17, 0.06, 38.2], [-11.42, 2.15, 37.73], [-8.48, 3.04, 37.26], [-12.12, 5.11, 37.24], [-8.48, 1.27, 37.24], [-12.63, 4.24, 35.8], [-9.0, 2.17, 35.84], [-12.63, 0.07, 35.82], [-9.7, 5.06, 35.38], [-11.93, 3.03, 34.87], [-10.41, 2.16, 34.9], [-11.92, 1.27, 34.9], [-10.91, 1.25, 33.46], [-12.44, 2.13, 33.46], [-10.92, 3.01, 33.43], [-13.02, 5.18, 32.92], [-10.18, 5.89, 32.73], [-8.76, 5.12, 32.71], [-10.18, 4.24, 32.48]], "relaxed_positions_A": [[-16.52, 5.51, 8.26], [-14.46, 4.1, 7.62], [-14.45, 2.98, 9.82], [-16.51, 1.6, 9.86], [-16.51, 5.92, 11.96], [-14.45, 4.31, 11.93], [-14.45, 2.96, 14.01], [-16.51, 1.6, 14.01], [-16.51, 0.0, 16.07], [-14.45, 4.33, 16.07], [-14.45, 2.96, 18.13], [-16.51, 1.6, 18.13], [-16.51, 0.0, 20.2], [-14.45, 4.33, 20.2], [-14.45, 2.96, 22.26], [-16.51, 1.6, 22.26], [-16.51, 0.0, 24.33], [-14.45, 4.33, 24.33], [-14.47, 3.0, 26.39], [-16.53, 1.61, 26.45], [-16.57, 0.21, 28.71], [-14.47, 4.65, 28.24], [-14.42, 3.42, 30.27], [-16.28, 1.95, 30.67], [-12.39, 5.51, 8.26], [-10.33, 4.1, 7.62], [-10.32, 2.98, 9.82], [-12.39, 1.6, 9.86], [-12.38, 5.92, 11.96], [-10.32, 4.31, 11.93], [-10.32, 2.96, 14.01], [-12.39, 1.6, 14.01], [-12.39, 0.0, 16.07], [-10.32, 4.33, 16.07], [-10.32, 2.96, 18.13], [-12.39, 1.6, 18.13], [-12.39, 0.0, 20.2], [-10.32, 4.33, 20.2], [-10.32, 2.96, 22.26], [-12.39, 1.6, 22.26], [-12.39, 0.0, 24.33], [-10.32, 4.33, 24.33], [-10.35, 2.96, 26.36], [-12.4, 1.63, 26.4], [-12.33, 0.17, 28.56], [-10.39, 4.3, 28.4], [-10.28, 3.3, 30.66], [-12.42, 1.99, 30.53], [-8.26, 5.51, 8.26], [-6.2, 4.1, 7.62], [-6.19, 2.98, 9.82], [-8.26, 1.6, 9.86], [-8.26, 5.92, 11.96], [-6.19, 4.31, 11.93], [-6.19, 2.96, 14.01], [-8.26, 1.6, 14.01], [-8.26, 0.0, 16.07], [-6.19, 4.33, 16.07], [-6.19, 2.96, 18.13], [-8.26, 1.6, 18.13], [-8.26, 0.0, 20.2], [-6.19, 4.33, 20.2], [-6.19, 2.96, 22.26], [-8.26, 1.6, 22.26], [-8.26, 0.0, 24.33], [-6.19, 4.33, 24.33], [-6.23, 2.87, 26.33], [-8.29, 1.55, 26.43], [-8.35, 5.86, 28.51], [-6.36, 4.1, 28.45], [-5.22, 3.21, 30.43], [-8.62, 1.17, 30.77], [-4.13, 5.51, 8.26], [-2.07, 4.1, 7.62], [-2.06, 2.98, 9.82], [-4.13, 1.6, 9.86], [-4.13, 5.92, 11.96], [-2.06, 4.31, 11.93], [-2.06, 2.96, 14.01], [-4.13, 1.6, 14.01], [-4.13, 0.0, 16.07], [-2.06, 4.33, 16.07], [-2.06, 2.96, 18.13], [-4.13, 1.6, 18.13], [-4.13, 0.0, 20.2], [-2.06, 4.33, 20.2], [-2.06, 2.96, 22.26], [-4.13, 1.6, 22.26], [-4.13, 0.0, 24.33], [-2.06, 4.33, 24.33], [-2.06, 2.97, 26.4], [-4.13, 1.57, 26.41], [-4.28, 5.64, 28.24], [-2.08, 4.22, 28.52], [-2.08, 2.67, 30.57], [-3.98, 1.07, 30.43], [-0.01, 5.51, 8.26], [-18.58, 4.1, 7.62], [-18.58, 2.98, 9.82], [-20.64, 1.6, 9.86], [-20.64, 5.92, 11.96], [-18.58, 4.31, 11.93], [-18.58, 2.96, 14.01], [0.0, 1.6, 14.01], [0.0, 0.0, 16.07], [-18.58, 4.33, 16.07], [-18.58, 2.96, 18.13], [0.0, 1.6, 18.13], [0.0, 0.0, 20.2], [-18.58, 4.33, 20.2], [-18.58, 2.96, 22.26], [0.0, 1.6, 22.26], [0.0, 0.0, 24.33], [-18.58, 4.33, 24.33], [-18.57, 2.98, 26.4], [-20.65, 1.64, 26.35], [-0.08, 5.95, 28.36], [-18.58, 4.43, 28.43], [-19.59, 3.76, 30.52], [-20.51, 1.48, 30.53], [-7.19, 1.75, 42.73], [-3.43, 5.53, 42.73], [-7.18, 3.37, 42.73], [-4.22, 2.56, 42.33], [-6.43, 0.47, 42.03], [-4.92, 5.53, 42.03], [-6.43, 4.66, 42.03], [-5.42, 4.66, 40.55], [-6.94, 5.53, 40.55], [-5.42, 0.47, 40.55], [-7.64, 2.56, 39.99], [-4.72, 3.45, 39.59], [-3.18, 2.57, 39.59], [-4.72, 1.68, 39.59], [-3.71, 1.69, 38.14], [-5.22, 2.55, 38.14], [-3.68, 3.45, 38.14], [-5.92, 5.53, 37.68], [-3.0, 0.49, 37.2], [-6.61, 2.58, 37.2], [-2.99, 4.65, 37.19], [-7.12, 1.72, 35.76], [-3.5, 5.54, 35.75], [-7.13, 3.49, 35.78], [-4.15, 2.59, 35.2], [-6.4, 0.54, 34.81], [-4.89, 5.55, 34.81], [-6.45, 4.7, 34.82], [-5.42, 4.68, 33.38], [-6.94, 5.59, 33.36], [-5.39, 0.52, 33.36], [-7.62, 2.69, 33.03], [-4.73, 3.49, 32.42], [-3.18, 2.75, 32.52], [-4.6, 1.7, 32.42], [-2.02, 4.72, 42.73], [-18.91, 2.56, 42.73], [-2.02, 6.34, 42.73], [-19.7, 5.52, 42.33], [-1.27, 3.43, 42.03], [0.24, 2.57, 42.03], [-1.27, 1.69, 42.03], [-0.26, 1.69, 40.55], [-1.78, 2.56, 40.55], [-0.26, 3.44, 40.55], [-2.48, 5.52, 39.99], [-20.2, 0.49, 39.59], [-18.66, 5.53, 39.59], [-20.2, 4.65, 39.59], [-19.19, 4.66, 38.14], [-0.06, 5.51, 38.14], [-19.16, 0.49, 38.14], [-0.76, 2.57, 37.68], [-18.47, 3.45, 37.21], [-1.46, 5.54, 37.21], [-18.47, 1.68, 37.21], [-1.96, 4.67, 35.76], [-18.98, 2.55, 35.79], [-1.97, 0.5, 35.77], [-19.7, 5.5, 35.31], [-1.22, 3.48, 34.84], [0.27, 2.56, 34.86], [-1.27, 1.7, 34.84], [-0.24, 1.68, 33.41], [-1.77, 2.61, 33.42], [-0.22, 3.45, 33.38], [-2.47, 5.51, 32.87], [-20.17, 0.5, 32.37], [-18.72, 5.55, 32.6], [-20.12, 4.65, 32.41], [-17.51, 1.75, 42.73], [-13.75, 5.53, 42.73], [-17.5, 3.37, 42.73], [-14.54, 2.56, 42.33], [-16.75, 0.47, 42.03], [-15.24, 5.53, 42.03], [-16.75, 4.66, 42.03], [-15.74, 4.66, 40.55], [-17.26, 5.53, 40.55], [-15.74, 0.47, 40.55], [-17.96, 2.56, 39.99], [-15.04, 3.45, 39.59], [-13.5, 2.57, 39.59], [-15.04, 1.68, 39.59], [-14.03, 1.69, 38.14], [-15.54, 2.55, 38.14], [-14.0, 3.45, 38.14], [-16.25, 5.53, 37.68], [-13.32, 0.49, 37.2], [-16.93, 2.56, 37.21], [-13.32, 4.65, 37.2], [-17.46, 1.65, 35.78], [-13.83, 5.53, 35.76], [-17.44, 3.43, 35.76], [-14.53, 2.56, 35.19], [-16.77, 0.44, 34.84], [-15.22, 5.53, 34.83], [-16.72, 4.61, 34.81], [-15.68, 4.66, 33.34], [-17.25, 5.51, 33.36], [-15.74, 0.5, 33.42], [-18.0, 2.49, 33.05], [-14.87, 3.48, 32.47], [-13.5, 2.39, 32.43], [-15.1, 1.71, 32.46], [-12.35, 4.72, 42.73], [-8.59, 2.56, 42.73], [-12.34, 6.34, 42.73], [-9.38, 5.52, 42.33], [-11.59, 3.43, 42.03], [-10.08, 2.57, 42.03], [-11.59, 1.69, 42.03], [-10.58, 1.69, 40.55], [-12.1, 2.56, 40.55], [-10.58, 3.44, 40.55], [-12.8, 5.52, 39.99], [-9.88, 0.49, 39.59], [-8.34, 5.53, 39.59], [-9.88, 4.65, 39.59], [-8.87, 4.66, 38.14], [-10.38, 5.51, 38.14], [-8.84, 0.49, 38.14], [-11.08, 2.57, 37.68], [-8.16, 3.46, 37.21], [-11.78, 5.53, 37.2], [-8.14, 1.69, 37.2], [-12.3, 4.64, 35.76], [-8.66, 2.58, 35.77], [-12.29, 0.47, 35.76], [-9.38, 5.54, 35.21], [-11.6, 3.44, 34.83], [-10.06, 2.57, 34.84], [-11.57, 1.66, 34.84], [-10.58, 1.66, 33.38], [-12.11, 2.53, 33.41], [-10.56, 3.44, 33.39], [-12.83, 5.58, 32.86], [-9.89, 6.36, 32.43], [-8.39, 5.57, 32.48], [-9.85, 4.62, 32.36]], "largest_force_eV_per_A": 0.071}, "notes_on_the_results": {"warnings": ["The Fermi level has reached r²SCAN's own conduction band, whose carriers hold it back, so the barriers are less sure. The edges are read just behind the relaxed atoms.", "A negative barrier's size isn't reliable, since the edges were corrected after the charge had settled, and the k-mesh misses the band's extremum. It means that there is little or no barrier, and that the other is about the gap.", "The joined cell has rearranged, moving an atom of Ga in InGaAs₂ by 1.3 Å, and another search could end elsewhere."]}, "run_times": ["structure search with the learned potential PET-MAD and D3 (260 atoms): 441 s on 16 vCPUs (Intel Xeon).", "r²SCAN+rVV10 potentials and edges of a bulk crystal in our DFT code (4 atoms): 6 s on 16 vCPUs (AMD EPYC).", "HSE06 band edges of a bulk crystal in our DFT code (4 atoms): 7 s on 16 vCPUs (AMD EPYC).", "r²SCAN+rVV10 relaxation of a slab in our DFT code, 6 runs (120 to 260 atoms): 175 to 3,649 s each on 16 vCPUs (AMD EPYC).", "r²SCAN+rVV10 single point of a slab in our DFT code, 2 runs (260 atoms): 304 to 341 s each on 60 vCPUs (AMD EPYC, Intel Xeon).", "r²SCAN+rVV10 single point of a slab in our DFT code, 3 runs (120 to 140 atoms): 97 to 341 s each on 16 vCPUs (AMD EPYC)."]}